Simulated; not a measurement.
{"series": "Selective deposition: HfCl₄ [hafnium tetrachloride] on a layer of Hthd [2,2,6,6-tetramethyl-3,5-heptanedione (enol)] on each surface", "what_changes": "the surface", "about": "These values are gathered from the members' own records, and the series may have further members that aren't given here. A pair of members is compared in the methods that have both. The methods disagree on it if two put it in opposite orders, each by more than any stated margin, and it's otherwise too close to tell if one is within that margin. Signs are counted likewise. A percentage is null where the mean size is within the margin. Agreement between methods doesn't show that they're right.", "quantities": [{"quantity": "the whole precursor's adsorption energy on the full layer, in eV", "methods_and_checks": ["Plane-wave PAW DFT on slabs in the DFT code. Learned potentials proposed the structures, r²SCAN+rVV10 converged them, and any other method is a single point on those. Energies have no zero-point terms. Each member has the fastest of its searched reactions, by transition-state theory at 250 °C and 10 Pa, so the sort can change along the series. A product can fall back until its by-product leaves, or until a further step uses it up, which is assumed to take a second. An H atom that splits off an arriving molecule on a metal is assumed not to return. The layer is one packing in a small periodic cell, on an ideal slab, and a missing molecule repeats in every cell. A real layer has a range of gaps, and boundaries and dirt, and can spread aside to make room. A co-reactant can also change it, as by hydrolysing a silane's remaining ligands. So these numbers don't say whether a real film grows. No barrier in a layer has been checked against a measurement. Forty cases on layers were searched again, from another seed and with twice the effort. In r²SCAN+rVV10, 76 bound states moved by 0.06 eV on average (5% of the binding), and three were lower by 0.2 to 0.9 eV. 126 reactions' tops moved by 0.15 eV (13% of their mean distance from the gas's level): 12 were lower by 0.2 to 1.3 eV, and 14 higher by 0.2 to 1.0. So the fastest rate at 250 °C moved over a hundredfold on 17 of 75 faces. Both searches share their potentials and their rules for sites, and can miss the same path. These are calculated steps on ideal slabs, and no forecast of whether or where a film grows, even where the methods agree. A rule that we built on such steps called 22 of 50 published cases of selective deposition rightly (44%), where always saying “no selectivity” gets 25."], "members": [{"member": "amorphous HfO₂ with 6.7 OH per nm²", "r²SCAN+rVV10": -0.43, "rev-vdW-DF2": -0.35, "optB88-vdW": -0.59, "HSE06-D3(BJ)": -0.6, "ωB97M-V": -0.54}, {"member": "amorphous SiO₂ with 4.1 OH per nm²", "r²SCAN+rVV10": -1.02, "rev-vdW-DF2": -0.82, "optB88-vdW": -1.1, "HSE06-D3(BJ)": -1.08, "ωB97M-V": -1.13}, {"member": "amorphous Si₃N₄ with 4.3 NH₂ and 4.3 NH per nm²", "r²SCAN+rVV10": -0.42, "rev-vdW-DF2": -0.37, "optB88-vdW": -0.56, "HSE06-D3(BJ)": -0.49}, {"member": "bare Cu(111)", "r²SCAN+rVV10": -0.55, "rev-vdW-DF2": -0.48, "optB88-vdW": -0.75}, {"member": "bare Ru(0001)", "r²SCAN+rVV10": -0.52, "rev-vdW-DF2": -0.41, "optB88-vdW": -0.63}, {"member": "bare W(110)", "note": "It binds more strongly beyond a barrier to its entry.", "r²SCAN+rVV10": -0.55, "rev-vdW-DF2": -0.46, "optB88-vdW": -0.67}], "agreement": {"margin": 0.1, "all methods": {"on_each_member's_sign": {"agree": 6, "disagree": 0}, "on_each_pair's_order": {"agree": 7, "disagree": 0, "too_close_to_tell": 8}}, "rev-vdW-DF2 against r²SCAN+rVV10": {"on_each_member's_sign": {"agree": 6, "disagree": 0}, "on_each_pair's_order": {"agree": 8, "disagree": 0, "too_close_to_tell": 7}, "mean_difference": 0.1, "mean_absolute_difference_as_percent_of_the_mean_size": 17.2, "mean_absolute_difference_in_changes_between_members_as_percent_of_their_mean_size": 26.0}, "optB88-vdW against r²SCAN+rVV10": {"on_each_member's_sign": {"agree": 6, "disagree": 0}, "on_each_pair's_order": {"agree": 8, "disagree": 0, "too_close_to_tell": 7}, "mean_difference": -0.135, "mean_absolute_difference_as_percent_of_the_mean_size": 23.2, "mean_absolute_difference_in_changes_between_members_as_percent_of_their_mean_size": 22.7}, "HSE06-D3(BJ) against r²SCAN+rVV10": {"on_each_member's_sign": {"agree": 3, "disagree": 0}, "on_each_pair's_order": {"agree": 2, "disagree": 0, "too_close_to_tell": 1}, "mean_difference": -0.1, "mean_absolute_difference_as_percent_of_the_mean_size": 16.0, "mean_absolute_difference_in_changes_between_members_as_percent_of_their_mean_size": 18.3}, "ωB97M-V against r²SCAN+rVV10": {"on_each_member's_sign": {"agree": 2, "disagree": 0}, "on_each_pair's_order": {"agree": 1, "disagree": 0}, "mean_difference": -0.11, "mean_absolute_difference_as_percent_of_the_mean_size": 15.2, "mean_absolute_difference_in_changes_between_members_as_percent_of_their_mean_size": 0.0}}}, {"quantity": "the energy of the fastest reaction's top on the full layer, from the reactants, in eV"}, {"quantity": "the whole precursor's adsorption energy on the layer with one molecule missing, in eV", "methods_and_checks": ["Plane-wave PAW DFT on slabs in the DFT code. Learned potentials proposed the structures, r²SCAN+rVV10 converged them, and any other method is a single point on those. Energies have no zero-point terms. Each member has the fastest of its searched reactions, by transition-state theory at 250 °C and 10 Pa, so the sort can change along the series. A product can fall back until its by-product leaves, or until a further step uses it up, which is assumed to take a second. An H atom that splits off an arriving molecule on a metal is assumed not to return. The layer is one packing in a small periodic cell, on an ideal slab, and a missing molecule repeats in every cell. A real layer has a range of gaps, and boundaries and dirt, and can spread aside to make room. A co-reactant can also change it, as by hydrolysing a silane's remaining ligands. So these numbers don't say whether a real film grows. No barrier in a layer has been checked against a measurement. Forty cases on layers were searched again, from another seed and with twice the effort. In r²SCAN+rVV10, 76 bound states moved by 0.06 eV on average (5% of the binding), and three were lower by 0.2 to 0.9 eV. 126 reactions' tops moved by 0.15 eV (13% of their mean distance from the gas's level): 12 were lower by 0.2 to 1.3 eV, and 14 higher by 0.2 to 1.0. So the fastest rate at 250 °C moved over a hundredfold on 17 of 75 faces. Both searches share their potentials and their rules for sites, and can miss the same path. These are calculated steps on ideal slabs, and no forecast of whether or where a film grows, even where the methods agree. A rule that we built on such steps called 22 of 50 published cases of selective deposition rightly (44%), where always saying “no selectivity” gets 25."], "members": [{"member": "amorphous HfO₂ with 6.7 OH per nm²", "r²SCAN+rVV10": -2.67, "rev-vdW-DF2": -2.17, "optB88-vdW": -2.49, "HSE06-D3(BJ)": -3.01, "ωB97M-V": -2.96}, {"member": "amorphous SiO₂ with 4.1 OH per nm²", "r²SCAN+rVV10": -1.45, "rev-vdW-DF2": -1.19, "optB88-vdW": -1.48, "HSE06-D3(BJ)": -1.55, "ωB97M-V": -1.57}, {"member": "amorphous Si₃N₄ with 4.3 NH₂ and 4.3 NH per nm²", "r²SCAN+rVV10": -1.95, "rev-vdW-DF2": -1.68, "optB88-vdW": -2.0, "HSE06-D3(BJ)": -2.22, "ωB97M-V": -2.26}, {"member": "bare Cu(111)", "r²SCAN+rVV10": -1.51, "rev-vdW-DF2": -1.04, "optB88-vdW": -1.18}, {"member": "bare Ru(0001)", "r²SCAN+rVV10": -3.04, "rev-vdW-DF2": -2.47, "optB88-vdW": -2.61}, {"member": "bare W(110)", "r²SCAN+rVV10": -3.28, "rev-vdW-DF2": -2.91, "optB88-vdW": -2.95}], "agreement": {"margin": 0.1, "all methods": {"on_each_member's_sign": {"agree": 6, "disagree": 0}, "on_each_pair's_order": {"agree": 14, "disagree": 0, "too_close_to_tell": 1}}, "rev-vdW-DF2 against r²SCAN+rVV10": {"on_each_member's_sign": {"agree": 6, "disagree": 0}, "on_each_pair's_order": {"agree": 14, "disagree": 0, "too_close_to_tell": 1}, "mean_difference": 0.407, "mean_absolute_difference_as_percent_of_the_mean_size": 17.6, "mean_absolute_difference_in_changes_between_members_as_percent_of_their_mean_size": 16.2}, "optB88-vdW against r²SCAN+rVV10": {"on_each_member's_sign": {"agree": 6, "disagree": 0}, "on_each_pair's_order": {"agree": 14, "disagree": 0, "too_close_to_tell": 1}, "mean_difference": 0.198, "mean_absolute_difference_as_percent_of_the_mean_size": 9.7, "mean_absolute_difference_in_changes_between_members_as_percent_of_their_mean_size": 25.1}, "HSE06-D3(BJ) against r²SCAN+rVV10": {"on_each_member's_sign": {"agree": 3, "disagree": 0}, "on_each_pair's_order": {"agree": 3, "disagree": 0}, "mean_difference": -0.237, "mean_absolute_difference_as_percent_of_the_mean_size": 11.7, "mean_absolute_difference_in_changes_between_members_as_percent_of_their_mean_size": 19.7}, "ωB97M-V against r²SCAN+rVV10": {"on_each_member's_sign": {"agree": 3, "disagree": 0}, "on_each_pair's_order": {"agree": 3, "disagree": 0}, "mean_difference": -0.24, "mean_absolute_difference_as_percent_of_the_mean_size": 11.9, "mean_absolute_difference_in_changes_between_members_as_percent_of_their_mean_size": 15.6}}}, {"quantity": "the energy of the fastest reaction's top on the layer with one molecule missing, from the reactants, in eV"}]}